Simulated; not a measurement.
{"property": "nucleation of a metal on a surface: a small cluster, flat against heaped", "metal": "Rh", "atoms": 5, "substrate": "bare β-Mo₂N(001)", "series": ["Rh clusters on bare β-Mo₂N(001), by the number of atoms", "Clusters of 5 atoms on bare β-Mo₂N(001), by the metal", "Clusters of 5 Rh atoms, by the substrate"], "slab": "The slab was cut from the bulk crystal, with 4 atomic layers. The lowest 2 are held at the bulk's places. Its cell has 96 atoms. In r²SCAN+rVV10 this slab is slightly lower with weak magnetic moments, which may be an artefact of the functional.", "method": "Plane-wave PAW DFT, with a dipole correction, a 3×3 k-mesh and 0.15 eV of Gaussian smearing, from which the energies are extrapolated to none. PBEsol (cutoff 510 eV) chose the structures. r²SCAN+rVV10 (510 eV) and RPBE (510 eV) relaxed those again wherever they give a value, with no wider search. All are on r²SCAN+rVV10's lattice. In the DFT code each final energy had a search for lower electronic states with collinear spins, which doesn't try every magnetic order. There is no spin–orbit, zero-point or thermal term, and no vibrations were calculated. The free atom is in each method's lowest state, which needn't be the real atom's.", "search": "The learned potentials PET-MAD-S v1.6.0 and PET-OMat-S v1.0.0 (with D3) and a third one relaxed 490 random, grown and altered starts, and any that split or came within 4.3 Å of its periodic image was dropped. PBEsol at 450 eV on a 2×2 k-mesh shifted off Γ began to relax 23 of their low structures, and went on with 6, of which 3 had the full settings. A potential also chose some of the relaxations' steps, but every structure here ends on DFT's own forces (at most 0.06 eV/Å, or 0.08 in the other relaxed methods).", "definitions": "A cluster is heaped if an atom sits on top of others, or stands over 1.2 Å above one and clearly further from the slab, so an upright one counts. Any other is called flat, and can be tilted, puckered or even three-dimensional. Either may be a saddle. One under which a bond of the slab has parted counts apart, as reacted. Reactions, alloying and defects weren't searched for. But for their difference, the energies are of the lower of flat and heaped, and a positive binding is a gain.", "known_errors": "This method missed our own marks against measurements. In r²SCAN+rVV10, dimers' binding on metals had a median error of 47% (0.09 eV; always guessing the measured median gives 34%), too strong in 6 of 14, with the right sign in 10 of 11 changes over 0.1 eV. Lone atoms' binding, nearly all on metals, had a median error of 26% (0.53 eV; always guessing the measured median gives 15%), too strong in 21 of 26, with the right sign in 48 of 62 changes over 0.1 eV. Whether the flat cluster of six is the lower gave the observed wetting in 50 of 59 pairs, and wrongly said 'wets' in 9 and 'does not wet' in 0, while guessing that metals alone are wetted gets 50. No nitride, silica or passivated face was among these. A search of twice the effort from another seed, on 25 random pairs of this sort, ended over 0.1 eV lower for 8 of 129 structures and as much higher for 1 (by at most 1.2 eV, or 11% of that one's binding against free atoms). It found 6 forms that the first hadn't, and missed 3. With a denser mesh (and a metal one layer thicker) or a wider sheet, the binding per atom of 12 clusters of four against free atoms moved by at most 0.09 eV (2%). Heaped less flat moved by at most 0.11 eV (10% of its mean size), but for one case whose new search missed the lowest heap, by 2.0 eV.", "doubts": ["Some of these results are doubtful; see the notes after them."], "energies_eV": {"heaped less flat, for the whole cluster (positive if flat is lower)": {"PBEsol": 0.95, "r²SCAN+rVV10": 0.94, "RPBE": 0.83}, "binding per atom, against lone adatoms": {"PBEsol": 0.09, "r²SCAN+rVV10": 0.09, "RPBE": -0.03}, "binding of the last atom, against a lone adatom": {"PBEsol": 0.25, "r²SCAN+rVV10": 0.32, "RPBE": 0.23}, "energy per atom over the bulk metal": {"PBEsol": 0.58, "r²SCAN+rVV10": 0.56, "RPBE": 0.42}, "binding per atom, against free atoms": {"PBEsol": 6.1, "r²SCAN+rVV10": 5.23, "RPBE": 4.57}, "binding against two clusters, of 3 and 2 atoms": {"PBEsol": 1.27, "r²SCAN+rVV10": 1.3, "RPBE": 1.24}}, "agreement_on_the_sign": {"heaped less flat, for the whole cluster (positive if flat is lower)": "all 3 methods agree", "binding per atom, against lone adatoms": "too close to tell, as a value is within 0.04 eV of zero"}, "structures_in_PBEsol": {"surface_cell_ang": [[12.01, 0.0], [0.0, 12.01]], "flat": {"shape": "planar", "raised_atoms": 0, "distances_between_neighbours_ang": [2.72, 2.72, 2.84, 2.84], "each_atom's_nearest_in_the_slab_ang": ["Mo 2.44, Mo 2.61, Mo 2.74", "Mo 2.44, Mo 2.61, Mo 2.74", "Mo 2.45, Mo 2.54, Mo 2.62, Mo 2.76", "N 1.92", "Mo 2.45, Mo 2.54, Mo 2.62, Mo 2.76"], "heights_over_the_clean_slab's_highest_atom_but_H_ang": [1.42, 1.42, 1.18, 1.55, 1.18], "largest_move_of_a_slab_atom_but_H_ang": 0.39, "bader_charge_e": -2.25, "atoms'_Hirshfeld_moments_muB": [0.0, 0.0, 0.0, 0.0, 0.0], "moment_of_the_cell_muB": 0.0, "work_function_eV": 4.24, "binding_within_the_cluster_lifted_off_and_frozen_eV": 9.03, "binding_of_that_frozen_cluster_to_the_slab_eV": 21.45, "distance_to_its_periodic_image_ang": 6.5, "atoms_from_its_middle_ang": ["Rh 2.78 -0.01 0.07", "Rh -0.01 2.78 0.07", "Rh -2.75 0.04 -0.17", "Rh -0.06 -0.06 0.20", "Rh 0.04 -2.75 -0.17"], "nearest_slab_atoms_ang": ["N 0.13 0.13 -1.70", "Mo -1.40 1.66 -1.58", "Mo 1.66 -1.40 -1.59", "Mo -1.72 -1.72 -1.54", "Mo 1.65 1.65 -1.59", "Mo 1.45 -4.42 -1.62", "Mo -4.42 1.45 -1.62", "Mo 4.42 -1.42 -1.61", "Mo -1.43 4.42 -1.61", "Mo -1.45 -4.54 -1.66", "Mo -4.54 -1.45 -1.66", "Mo 1.44 4.46 -1.66", "Mo 4.46 1.44 -1.66", "N 3.08 -3.07 -1.37", "N -3.07 3.08 -1.37", "Mo -0.04 -3.06 -3.44", "Mo -3.06 -0.04 -3.44", "N -3.12 -3.12 -1.34"]}, "heaped": {"shape": "three-dimensional", "raised_atoms": 1, "distances_between_neighbours_ang": [2.46, 2.47, 2.49, 2.63, 2.7, 2.83], "each_atom's_nearest_in_the_slab_ang": ["Mo 2.51, Mo 2.56, Mo 2.60, Mo 2.80", "Mo 3.33", "Mo 2.40, Mo 2.66, Mo 2.67", "Mo 2.49, Mo 2.59, Mo 2.64, Mo 2.75", "N 1.94"], "heights_over_the_clean_slab's_highest_atom_but_H_ang": [1.23, 3.0, 1.41, 1.28, 1.51], "largest_move_of_a_slab_atom_but_H_ang": 0.43, "bader_charge_e": -1.72, "atoms'_Hirshfeld_moments_muB": [0.0, 0.0, 0.0, 0.0, 0.0], "moment_of_the_cell_muB": 0.0, "work_function_eV": 4.25, "binding_within_the_cluster_lifted_off_and_frozen_eV": 13.35, "binding_of_that_frozen_cluster_to_the_slab_eV": 16.18, "distance_to_its_periodic_image_ang": 6.5, "atoms_from_its_middle_ang": ["Rh -1.86 -0.10 -0.45", "Rh -0.59 1.06 1.32", "Rh 0.72 2.46 -0.28", "Rh 0.98 -3.05 -0.41", "Rh 0.74 -0.37 -0.17"], "nearest_slab_atoms_ang": ["N 1.18 -0.20 -2.06", "Mo -0.52 1.34 -2.00", "Mo -0.73 -1.97 -1.87", "Mo -3.50 1.17 -1.96", "Mo 2.51 -1.74 -2.04", "Mo 2.42 -4.65 -1.94", "Mo 2.52 1.42 -1.93", "Mo -0.43 4.19 -1.94", "Mo -0.48 -4.76 -1.99", "Mo -3.56 -1.71 -1.99", "Mo 2.43 4.24 -1.99", "N -2.11 2.82 -1.84", "N 4.04 -3.30 -1.70", "Mo -2.11 -0.31 -3.78", "Mo 0.96 -3.25 -3.77", "N -2.16 -3.36 -1.68"]}}, "lone_adatom": {"binding_against_the_free_atom_eV": {"PBEsol": 6.01, "r²SCAN+rVV10": 5.14, "RPBE": 4.59}, "in_PBEsol": {"each_atom's_nearest_in_the_slab_ang": ["Mo 2.60, Mo 2.60, Mo 2.65, Mo 2.65"], "heights_over_the_clean_slab's_highest_atom_but_H_ang": [1.35], "largest_move_of_a_slab_atom_but_H_ang": 0.09, "bader_charge_e": -0.57, "atoms'_Hirshfeld_moments_muB": [0.0], "moment_of_the_cell_muB": 0.0, "work_function_eV": 3.9}}, "free_atom's_unpaired_electrons": {"PBEsol": 3.0, "r²SCAN+rVV10": 3.0, "RPBE": 3.0}, "bulk_metal_cohesive_energy_eV": {"PBEsol": 6.67, "r²SCAN+rVV10": 5.79, "RPBE": 4.99}, "clean_slab_in_PBEsol": {"work_function_eV": 3.91}, "other_runs": "Those of the lone adatom, the clean slab and the other references are in this pair's record of two atoms, and each smaller cluster's in its own.", "notes_on_the_results": {"doubts": ["With 2 and 3 Rh a reacted structure lies lower in PBEsol, so the intact ones that the energies use are only metastable.", "The clean slab is magnetic in r²SCAN+rVV10, which may be an artefact, and the energies there include whatever of that magnetism the metal quenches."]}, "run_times": ["relaxations with a learned potential, and not DFT, 5 runs (101 atoms): 1 to 25 s each on one shared H100.", "search for a cluster's structures on the learned potential PET-MAD-S v1.6.0 (101 atoms): 876 s on 8 vCPUs (AMD EPYC).", "search for a cluster's structures on the learned potential PET-OMat-S v1.0.0 (101 atoms): 843 s on 8 vCPUs (AMD EPYC).", "PBEsol points of a first look at a cluster, in the DFT code, 12 runs (101 atoms): 126 to 355 s each on 16 vCPUs (AMD EPYC, Intel Xeon).", "PBEsol points of a first look at a cluster (first steps chosen on PET-MAD-S v1.6.0, corrected to them), in the DFT code, 5 runs (101 atoms): 170 to 292 s each on 16 vCPUs (AMD EPYC, Intel Xeon).", "PBEsol points of a first look at a cluster (first steps chosen on PET-OMat-S v1.0.0, corrected to them), in the DFT code, 6 runs (101 atoms): 129 to 242 s each on 16 vCPUs (AMD EPYC, Intel Xeon).", "PBEsol points that relax a cluster (first steps chosen on PET-MAD-S v1.6.0, corrected to them), in the DFT code, 2 runs (101 atoms): 166 to 361 s each on 8 vCPUs (Intel Xeon).", "PBEsol points that relax a cluster, in the DFT code, 2 runs (101 atoms): 99 to 214 s each on 8 vCPUs (Intel Xeon).", "PBEsol points that relax a cluster (first steps chosen on PET-OMat-S v1.0.0, corrected to them), in the DFT code, 2 runs (101 atoms): 237 to 367 s each on 8 vCPUs (Intel Xeon).", "PBEsol points that relax a cluster, with the search for lower states (first steps chosen on PET-MAD-S v1.6.0, corrected to them), in the DFT code (101 atoms): 394 s on 32 vCPUs (AMD EPYC).", "PBEsol points that relax a cluster, with the search for lower states, in the DFT code, 2 runs (101 atoms): 393 to 509 s each on 32 vCPUs (AMD EPYC).", "r²SCAN+rVV10 points that relax a cluster, with the search for lower states (first steps chosen on PET-MAD-S v1.6.0, corrected to them), in the DFT code (101 atoms): 1,005 s on 32 vCPUs (AMD EPYC).", "RPBE points that relax a cluster, with the search for lower states (first steps chosen on PET-MAD-S v1.6.0, corrected to them), in the DFT code (101 atoms): 569 s on 32 vCPUs (AMD EPYC).", "PBEsol single points of a cluster lifted off its slab, with the search for lower states, in the DFT code, 2 runs (5 atoms): 124 to 215 s each on 8 vCPUs (AMD EPYC).", "r²SCAN+rVV10 points that relax a cluster, with the search for lower states, in the DFT code (101 atoms): 1,444 s on 32 vCPUs (Intel Xeon).", "RPBE points that relax a cluster, with the search for lower states, in the DFT code (101 atoms): 1,137 s on 32 vCPUs (Intel Xeon)."]}